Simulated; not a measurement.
{"formula": "Sr3PtGa10O20", "space_group": "C2/m", "property": "orbital make-up of the electronic states", "method": {"name": "r²SCAN, with Löwdin's projections of the states", "program": "our DFT code", "known_error": "In our tests on 61 crystals, our DFT code and VASP agreed within 0.05 eV on a centre and 1 point on a share nine times in ten, but another choice of orbitals often changes a share by 10 to 60% of itself, and typically moves a centre by 0.1 eV, or by 0.3 for an early metal's d and 0.7 for a metal's p."}, "notes": ["Our DFT code projects the states on free atoms' orbitals, made orthogonal by Löwdin's method, and our own script averages over energy, so counts and shares are approximate.", "A shell's centre is the mean energy of the middle 80% of its filled states, over all its element's atoms, and its marks are the means around their 10% and 90% points. Its count includes its share of the bonds, so a formally empty shell has one too.", "What a shell has below the lowest energy that is counted, as in the 2s bands of N, O and F, is left out, so its count can be short.", "Energies are from the valence-band top, and states are counted down to −12 eV, or −17 for Ga 4s. A shell may have gaps between its marks, so its centre is a mean and needn't be a level. Weight in a distant band can pull a mark far out, and the centre too.", "The shares of the highest filled and the lowest empty state are means over any states that are degenerate with them. Those within 0.3 eV can differ, since a flatter band nearby can outweigh that state.", "The empty d shell of Sr is projected on for the shares, and not for the counts.", "The d shell of Sr is wide enough to take in part of the neighbours' states, so its weight in the filled states can be too high.", "These states are calculated without spin–orbit coupling, which would split Pt 5d.", "The remaining notes are on the crystal's structure and ground state.", "In our tests on compounds of Rh, Ir, Pd, Pt or Au with oxygen or a halogen, the gap in r²SCAN was typically 30 to 50% narrower than HSE06's, which may itself be too wide."], "caution": "Some of these results are doubtful; see the notes after them.", "values": {"filled_shells": {"Pt 5d": {"electrons_per_atom": 7.6, "centre_eV": -3.32, "lower_mark_eV": -6.5, "upper_mark_eV": -0.3}, "Ga 4s": {"electrons_per_atom": 0.5, "centre_eV": -6.3, "lower_mark_eV": -8.1, "upper_mark_eV": -3.9}, "Ga 4p": {"electrons_per_atom": 0.8, "centre_eV": -4.06, "lower_mark_eV": -6.0, "upper_mark_eV": -2.3}, "O 2p": {"electrons_per_atom": 5.0, "centre_eV": -3.01, "lower_mark_eV": -6.0, "upper_mark_eV": -1.3}}, "shares_within_0.3_eV_of_the_valence_band_top_percent": {"O 2p": 54, "Pt 5d": 41, "Ga 4p": 1, "Sr 4d": 1, "the rest": 2}, "shares_within_0.3_eV_of_the_conduction_band_bottom_percent": {"Ga 4s": 26, "O 2p": 12, "Pt 5d": 4, "Ga 4p": 3, "Sr 4d": 1, "the rest": 54}, "shares_of_the_highest_filled_state_percent": {"O 2p": 59, "Pt 5d": 36, "Sr 4d": 2, "Ga 4p": 1, "the rest": 2}, "shares_of_the_lowest_empty_state_percent": {"Ga 4s": 28, "O 2p": 7, "Pt 5d": 2, "Sr 4d": 1, "Ga 4p": 1, "the rest": 61}}, "structure": {"cell": {"a": 15.5, "b": 11.626, "c": 5.178, "beta": 108.96}, "sites": [["Sr", "2a", 0, 0, 0], ["Sr", "4i", 0.2746, 0, 0.2929], ["Pt", "2b", 0, 0.5, 0], ["Ga", "4h", 0, 0.3664, 0.5], ["Ga", "8j", 0.1386, 0.283, 0.1673], ["Ga", "8j", 0.1424, 0.136, 0.6543], ["O", "4i", 0.0946, 0, 0.4933], ["O", "4i", 0.4327, 0, 0.5993], ["O", "8j", 0.0756, 0.3813, 0.8865], ["O", "8j", 0.08, 0.2522, 0.4223], ["O", "8j", 0.1409, 0.1404, 0.009], ["O", "8j", 0.2406, 0.3627, 0.3498]], "relaxed_in": "r²SCAN", "starting_structure": "a guess, made by putting other elements into another crystal's structure, and relaxing or resizing it with learned potentials"}, "ground_state": {"method": "r²SCAN", "program": "our DFT code", "energy_above_hull_meV_per_atom": 0, "magnetic_order": "none"}, "notes_on_the_results": {"notes": ["The rest of the states lies in shells that aren't named, such as most elements' outer s, or in no orbital, as between the atoms. At the conduction-band bottom it is so large that the named shells are a poor description. Most metals' empty p shells aren't projected on, so their neighbours' counts and shares take in part of that weight."]}, "run_times": {"this_property": ["Our DFT code, r²SCAN single point with density of states, 2 runs (34 atoms, 45 k-points, 432-point k-mesh for the density of states): 84 to 98 s each on 16 vCPUs (AMD EPYC).", "Of these, the runs added for the analysis of the shells (methods run: r²SCAN) used 26 vCPU-minutes.", "Of these, the runs added for the analysis of the band edges (methods run: r²SCAN) used 22 vCPU-minutes.", "A calculation may also rest on runs that weren't added for it."]}}